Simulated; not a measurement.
{"formula": "Sc3AgAl3Si2", "space_group": "P-62m", "property": "orbital make-up of the electronic states", "method": {"name": "r²SCAN, with Löwdin's projections of the states", "program": "our DFT code", "known_error": "In our tests on 61 crystals, our DFT code and VASP agreed within 0.05 eV on a centre and 1 point on a share nine times in ten, but another choice of orbitals often changes a share by 10 to 60% of itself, and typically moves a centre by 0.1 eV, or by 0.3 for an early metal's d and 0.7 for a metal's p."}, "notes": ["Our DFT code projects the states on free atoms' orbitals, made orthogonal by Löwdin's method, and our own script averages over energy, so counts and shares are approximate.", "A shell's centre is the mean energy of the middle 80% of its filled states, over all its element's atoms, and its marks are the means around their 10% and 90% points. Its count includes its share of the bonds, so a formally empty shell has one too.", "Energies are from the Fermi level, and states are counted down to −12 eV, or −17 for Sc 3d, Al 3p and Si 3p. A shell may have gaps between its marks, so its centre is a mean and needn't be a level. Weight in a distant band can pull a mark far out, and the centre too.", "Densities of states are of both spins, and are converged to about 5%, except beside narrow peaks and in dips. Those at the Fermi level are averaged over about 0.1 eV, so beside a steep edge they take in its tail.", "The rest of the states lies in shells that aren't named, such as most elements' outer s, or in no orbital, as between the atoms. Most metals' empty p shells aren't projected on, so their neighbours' counts and shares take in part of that weight.", "The d shell of Sc is wide enough to take in part of the neighbours' states, so its weight in the filled states and at the Fermi level can be too high."], "structure": {"cell": {"a": 6.679, "c": 4.073}, "sites": [["Sc", "3f", 0.4212, 0, 0], ["Ag", "1a", 0, 0, 0], ["Al", "3g", 0.7506, 0, 0.5], ["Si", "2d", "1/3", "2/3", 0.5]], "relaxed_in": "r²SCAN", "starting_structure": "a guess, made by putting other elements into another crystal's structure, and relaxing or resizing it with learned potentials"}, "values": {"filled_shells": {"Sc 3d": {"electrons_per_atom": 2.0, "centre_eV": -2.21, "lower_mark_eV": -6.3, "upper_mark_eV": -0.3}, "Ag 4d": {"electrons_per_atom": 9.7, "centre_eV": -6.69, "lower_mark_eV": -7.3, "upper_mark_eV": -5.7}, "Al 3p": {"electrons_per_atom": 2.4, "centre_eV": -3.98, "lower_mark_eV": -8.6, "upper_mark_eV": -1.1}, "Si 3p": {"electrons_per_atom": 3.2, "centre_eV": -3.49, "lower_mark_eV": -6.3, "upper_mark_eV": -1.6}}, "states_at_the_fermi_level_per_eV_per_atom": 0.55, "mean_states_per_eV_per_atom_in_ranges_from_the_fermi_level": {"−1.5 to 0 eV": 0.31, "−0.3 to 0 eV": 0.43, "0 to 0.3 eV": 0.44, "0 to 1.5 eV": 0.65}, "shares_at_the_fermi_level_percent": {"Sc 3d": 55, "Al 3p": 17, "Si 3p": 11, "Ag 4d": 3, "the rest": 15}, "states_at_the_fermi_level_per_eV_per_atom_of_its_element": {"Sc 3d": 0.91, "Ag 4d": 0.15, "Al 3p": 0.28, "Si 3p": 0.26}}, "ground_state": {"method": "r²SCAN", "program": "our DFT code", "energy_above_hull_meV_per_atom": 13, "magnetic_order": "none"}, "notes_on_the_results": {"notes": ["Within 1.5 eV of the Fermi level the density of states, per eV and atom and averaged over about 0.1 eV, is highest (0.88) at +1.45 eV. Within 1.5 eV of the Fermi level it is lowest (0.11) at −1.00 eV."]}, "run_times": {"this_property": ["Our DFT code, r²SCAN single point with density of states (9 atoms, 324 k-points, 2,304-point k-mesh for the density of states): 20 s on 16 vCPUs (AMD EPYC)."]}}